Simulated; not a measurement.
{"material": "Fm-3m GdSb(100) on Fdd2 PdF₄(010)", "family": "metals on semiconductors and insulators", "design": {"substrate": "PdF4", "film": "GdSb", "fit": 1}, "method": "Our DFT code. r²SCAN+rVV10 with PAW at 480 eV and a dipole correction, on two stoichiometric slabs that meet at one interface, in vacuum. A metal's slab is about 12 Å thick, and another's about 18 to 22 Å, or less in the densest crystals. The learned potential PET-MAD, with D3, thins the strained film, relaxes each slab's far face, and searches the placings of a few stored endings. It moves a magnetic metal, and some other magnets, only as a whole, and those thin as a usual metal does. For up to three pairs of endings, DFT then relaxes up to 6 Å on each side of the interface, with the rest of the film rigid, and the same atoms of each slab alone. The values are those of the pair with the highest work of separation less the cost of its two cuts, which is the potential's less what the bare slabs gain in DFT. Band edges are the unstrained bulk crystals' in HSE06, plus spin–orbit shifts from r²SCAN in VASP where an element is as heavy as Cu (in a magnet, only with Se, Br, Te or I). They are lined up by the atoms' potentials in each slab's middle, and followed to the interface along any field there. Where a metal's carriers enter r²SCAN's own bands, they are read just behind the relaxed atoms. The crystals were relaxed once beforehand in VASP's r²SCAN+rVV10, and PET-MAD ranked their faces.", "check_against_measurements": {"summary": "The barriers were compared with published measurements on 249 pairs, whatever face was measured and with a pair's two barriers related by its measured gap, and were 0.45 eV off for electrons and 0.53 for holes (root mean square), with the largest misses on wide gaps. Their differences between two substrates under one metal beat predicting none, though for electrons only narrowly without the gaps of over 5 eV, but those between two metals on one substrate didn't: they were 0.44 eV off against 0.38, though 70% of those measured at 0.2 eV or more had the right sign. The works were compared with those of 62 pairs, mostly from liquid drops on ceramics or glass and then raised by 28% (the median by which the solid metals' calculated surface energies exceed their liquids' measured surface tensions), and were 0.76 J/m² too high on average, most of all on nitrides, SiC and diamond, and their differences were worse than predicting none (1.04 against 0.54 J/m²). The dipole is unchecked. Where two metals' barriers were calculated to differ by 0.65 eV or more, the measured difference was typically a third of that, so a ranking of metals is the calculation's, and may not hold in real contacts. The 25 electron barriers that were calculated at 0.6 eV or less, with 1.5 eV or more for holes, were 0.5 eV too low on average. About a fifth of the library was added after this comparison: most of its magnets, ordered alloys and semimetals, every crystal of over 24 atoms, and those with Pr, Nd or a noble gas. Eleven electron barriers with those metals, seven of them Cr's, were then 0.77 eV off, or 0.43 without Cr on BN, which was 2.2 eV too low. Three more were stopped unfinished.", "properties": {"electron barrier": {"bar": "missed, with an error in a change of substrate of 0.63 eV, against a bar of 0.40 and 1.31 for predicting no change", "least_change_taken_as_resolved": "0.65 eV"}, "hole barrier": {"bar": "missed, with an error in a change of substrate of 0.80 eV, against a bar of 0.40 and 1.71 for predicting no change", "least_change_taken_as_resolved": "0.8 eV"}}, "failed": {"a barrier's change between two metals on one substrate": "an error of 0.44 eV, against a bar of 0.40 and 0.38 for predicting no change", "work of separation": "an error in a change of 1.04 J/m², against a bar of 0.45 and 0.54 for predicting no change"}}, "known_limit": "Against measurements of liquid metals on crystals with a gap, this method's works of separation did worse than predicting no change. They are those of ideal, clean faces, and can be many times the measured ones, above all on diamond, SiC and nitrides. Where our DFT code holds a lanthanide's 4f shell in the core, it uses pslibrary's PAW files with an added f projector. That projector was set by agreement with VASP, so a repeat in VASP isn't wholly independent.", "no_result": "In the learned potential PET-MAD the two crystals' atoms mix at once, so the search found no abrupt interface.", "run_times": ["r²SCAN+rVV10 potentials and edges of a bulk crystal in our DFT code (10 atoms): 9 s on 16 vCPUs (AMD EPYC).", "HSE06 band edges of a bulk crystal in our DFT code (10 atoms): 19 s on 16 vCPUs (Intel Xeon)."]}